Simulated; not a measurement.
{"formula": "Cs3Re2OF10", "space_group": "I4/mmm", "property": "magnetic ground state among collinear orders", "method": {"name": "r²SCAN", "program": "dft", "known_error": "On insulators without a U in our tests, it told rightly whether a magnet has a net moment or is an antiferromagnet in 124 of 135, missed measured ordered moments by 0.4 μB on average, and gave an order to 9 of 22 that really have none. Its competing phases and elements may have used any of our builds. Put on one zero, their energies agreed within 0.13 meV per atom in nine of ten, but about one magnetic run in fifty ended in another state."}, "notes": ["The moments are spins alone, and a site's is that within a sphere whose radius is about 0.4 of its atom's shortest bond. That holds only a third to three quarters of a 4d or 5d ion's spin.", "A label such as F1 counts that element's sites, in the structure's order.", "The values with spin–orbit coupling rest on a further run, with no atom moved and the spins started along c. All the others leave it out.", "The magnetic orders were compared without spin–orbit coupling, which is strong on Re, and can change which is lowest."], "caution": "Some of these results are doubtful; see the notes after them.", "values": {"magnetic_order": "antiferromagnetic", "kind_of_order_is_decided_in_this_method": false, "net_moment_μB_per_formula_unit": 0.0, "site_moments_μB": {"Re": [1.12, -1.12, 0.6, -0.6], "O": [0.07, -0.07], "F1": [0.05, -0.05, 0.0], "F2": [0.07, -0.07, 0.02, -0.02]}, "with_spin_orbit": {"sizes_of_spin_moments_μB": {"Re": {"from": 0.59, "to": 1.08}}}, "without_it_on_the_same_k_points": {"sizes_of_spin_moments_μB": {"Re": {"from": 0.6, "to": 1.12}}}, "list_of_orders_from_another_structure_or_filling": [{"order": "the ground state's order (spins opposed in all of the Re–Re pairs at 3.67 Å, all at 6.27 Å and half at 6.51 Å)", "energy_meV_per_magnetic_atom": -61}, {"order": "spins opposed in all of the Re–Re pairs at 3.67 Å, none at 6.27 Å and none at 6.51 Å", "energy_meV_per_magnetic_atom": -60}, {"order": "spins opposed in all of the Re–Re pairs at 3.67 Å, none at 6.27 Å and all at 6.51 Å", "energy_meV_per_magnetic_atom": -60}, {"order": "spins opposed in none of the Re–Re pairs at 3.67 Å, all at 6.27 Å and half at 6.51 Å (0.3 to 1.0 μB on Re)", "energy_meV_per_magnetic_atom": -0.3}, {"order": "parallel spins (0.3 to 1.0 μB on Re)", "energy_meV_per_magnetic_atom": 0}]}, "structure": {"cell": {"a": 6.274, "c": 16.851}, "sites": [["Cs", "2a", 0, 0, 0], ["Cs", "4d", 0, 0.5, 0.25], ["Re", "4e", 0, 0, 0.3912], ["O", "2b", 0, 0, 0.5], ["F", "4e", 0, 0, 0.2745], ["F", "16m", 0.2191, 0.2191, 0.3836]], "relaxed_in": "r²SCAN", "starting_structure": "a guess, made by putting other elements into another crystal's structure, and relaxing or resizing it with learned potentials"}, "ground_state": {"method": "r²SCAN", "program": "dft", "energy_above_hull_meV_per_atom": 3}, "notes_on_the_results": {"notes": ["By their coarse meshes of k-points, the list's energies can be several meV off.", "The runs in the list of orders had another structure, spin state or filling of the orbitals than the ground state, so their energies don't measure the coupling of its spins.", "The magnetic order is undecided, since the lowest states are too close to rank with confidence. One of them has a net moment of 1.0 μB per formula unit, and the values are for another. Spins are opposed in all of the Re–Re pairs at 3.67 Å. The spins form (112) layers 1.7 to 2.2 Å apart, two up and two down. The pairs that O bridges at over 140° are Re–O–Re at 3.67 Å (180°), all opposed.", "This is the lowest state found from 21 collinear starts. The list's distances and energies, per Re, are from rougher runs with fewer k-points, on one structure close to the final one. With the two compared states relaxed and with the full k-points, this state lies 49 meV per Re below parallel spins. The list leaves out further states, from 0.0 up.", "Parallel spins gain 63 meV per Re on leaving the crystal's symmetry, under which the electrons share a degenerate level's orbitals equally. That comes from filling some of those orbitals rather than others, together with the distortion, and mostly from the filling if the atoms hardly move. The comparison of the orders allows for it.", "A distortion to a lower symmetry shifts atoms by up to 0.05 Å, which is averaged out in the structure that is given. Before that averaging, half of Re has 1 O at 1.80 Å and half has 1 O at 1.87 Å.", "Without a U, the gap in r²SCAN of a compound with moments on an open d shell can be several times too narrow."]}}